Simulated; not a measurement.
{"title": "Diffusion of Li through hexagonal MoC, as an interstitial", "series": ["Guests in hexagonal MoC, between the sites", "Li in conducting carbides, between the sites"], "method": "Plane-wave PAW DFT in our DFT code, in a neutral periodic cell of the ideal crystal, of fixed size, at 0 K, with no zero-point energy or spin–orbit coupling. The learned potentials PET-MAD-S 1.6 and PET-OMat-S 1.0 proposed starting structures, and give none of the values. r²SCAN relaxed them with quicker settings: a 2×2×2 k-mesh, a smearing of 0.2 eV, coarser grids, larger cores for a host's late metals, and plane waves that fade out around 390 eV. r²SCAN's energies are single points at those structures, on a 6×6×6 mesh (interpolated from a coarser one) with that cutoff at 450 eV and a search for lower electronic and magnetic states, and are extrapolated from a smearing of 0.1 eV to none. PBEsol, RPBE and optB86b-vdW gave single points on the coarse mesh, with spin only where r²SCAN has moments and with those structures stretched to each one's own lattice, and take r²SCAN's correction for the mesh.", "search": "As the barrier was high, each potential led a search of its own. In the one that is kept, the potential found 7 forms and tried 67 paths between them. Over both, r²SCAN made 17 relaxations, screened the saddles that could matter by single points, and made 9 climbing-image elastic bands, from bent starts. No saddle's vibrations were calculated. The search lets the guest push out a host atom that stays near, but adds no other defect to the ideal crystal. This is diffusion through the perfect lattice, while in a real film grain boundaries are often much faster.", "definitions": "The migration barrier is the highest saddle of the lowest path found on which the guest can travel without end, over the defect's lowest form. The highest saddle over the guest's own element is the solution energy plus the barrier. The guest comes from body-centred cubic Li. The host's formation energy takes its carbon from diamond. A relaxation volume is by how much the defect would swell the crystal at a fixed shape (which the bulk modulus also assumes), and directions are on the conventional cell's three axes.", "known_errors": "Interstitials' barriers in compounds haven't been checked against measurements. In tests, a final mesh 1.6 times as dense moved 9 barriers by 0.01 eV on average (0.4% of their size, and 0.03 eV at most), and 21 vacancies' formation energies by 0.03 eV on average (1.4% of their size, and 0.13 eV at most). Cells of twice the size moved 14 barriers by 0.09 eV on average (3.0% of their size, and 0.39 eV at most), and 12 vacancies' formation energies by 0.07 eV on average (2.3% of their size, and 0.29 eV at most). VASP in our DFT code's place moved 7 barriers by 0.01 eV on average (0.3% of their size, and 0.02 eV at most), and 4 vacancies' formation energies by 0.01 eV on average (0.3% of their size, and 0.02 eV at most). The search can miss a lower path or form. Of 53 routes that a test searched again, twice as hard and with other potentials, 4 ended with a saddle or a resting form over 0.1 eV lower, and 2 with one that much higher, by up to 23% of the barrier. ", "host": {"name": "hexagonal MoC", "structure": "WC type", "space_group": "P-6m2 (187)", "r²SCAN lattice constants, Å": [2.912, 2.912, 2.817], "r²SCAN bulk modulus, GPa": 365, "supercell": "128 sites, at least 11.27 Å from their images", "formation energy, eV per atom": {"r²SCAN": -0.21, "PBEsol": -0.23, "RPBE": -0.18, "optB86b-vdW": -0.23}, "r²SCAN mean Bader charges, e": {"Mo": 1.34, "C": -1.34}, "r²SCAN chemical potentials, in eV from the pure elements'": {"Mo-rich": {"Mo": 0.0, "C": -0.43}, "C-rich": {"Mo": -0.43, "C": 0.0}}}, "values": {"migration barrier, eV": {"r²SCAN": 3.96, "PBEsol": 3.56, "RPBE": 3.51, "optB86b-vdW": 3.68}, "solution energy, eV": {"r²SCAN": 2.38, "PBEsol": 2.4, "RPBE": 2.5, "optB86b-vdW": 2.37}, "highest saddle over the guest's own element, eV": {"r²SCAN": 6.34, "PBEsol": 5.95, "RPBE": 6.01, "optB86b-vdW": 6.05}, "directions": "That barrier is for travel within the (0 0 1) plane or any equivalent.", "migration barrier in all three dimensions (an upper bound), eV": {"r²SCAN": 4.58, "PBEsol": 4.64, "RPBE": 4.44, "optB86b-vdW": 4.53}, "agreement": "r²SCAN, PBEsol, RPBE and optB86b-vdW put the migration barrier from 3.51 to 3.96 eV, a spread of 11% of r²SCAN's value."}, "rates": {"about": "Each is log₁₀ of a rate in s⁻¹, as ν exp(−E/kT) with that functional's energy. ν is 18 THz, the frequency in a sine-shaped well of the limiting hop's r²SCAN height, length and mass. That leaves out the entropy and the number of equivalent hops, which can add two or more decades, and an error of 0.1 eV is 0.75 decades at 400 °C.", "one interstitial's passages over the highest saddle": {"100 °C": {"r²SCAN": -40.3, "PBEsol": -34.8, "RPBE": -34.2, "optB86b-vdW": -36.4}, "400 °C": {"r²SCAN": -16.4, "PBEsol": -13.4, "RPBE": -13.0, "optB86b-vdW": -14.3}, "800 °C": {"r²SCAN": -5.4, "PBEsol": -3.5, "RPBE": -3.2, "optB86b-vdW": -4.0}}}, "the lowest form, in r²SCAN": {"form": "The guest lies off the sites, 1.68 Å from the nearest.", "guest's nearest atoms' distances, Å": {"C": [1.77, 1.77, 1.77], "Mo": [2.25, 2.25, 2.25, 2.25, 2.25, 2.25]}, "guest's Bader charge, e": 0.75, "guest's Bader volume, Å³": 1.8, "guest's moment, μB": 0.0, "relaxation volume, Å³": 6.1, "atoms around the guest (x y z from it, Å)": "C 1.53 0.88 0.00; C 0.00 -1.77 0.00; C -1.53 0.88 0.00; Mo 1.50 -0.87 -1.44; Mo -1.50 -0.87 -1.44; Mo 1.50 -0.87 1.44; Mo -1.50 -0.87 1.44; Mo 0.00 1.73 -1.44; Mo 0.00 1.73 1.44; C 0.00 -1.69 -2.82; C 0.00 -1.69 2.82; C 1.46 0.85 -2.82; C -1.46 0.85 -2.82; C 1.46 0.85 2.82; C -1.46 0.85 2.82; C -2.92 -1.69 0.00; C 2.92 -1.69 0.00; C 0.00 3.38 0.00"}, "the highest saddle, in r²SCAN": {"on a hop in which": "the guest moves 2.91 Å", "guest's nearest atoms' distances, Å": {"C": [1.84], "Mo": [2.21, 2.21, 2.26, 2.26]}, "guest's Bader charge, e": 0.75, "guest's Bader volume, Å³": 2.3, "guest's moment, μB": 0.0, "relaxation volume, Å³": 8.2, "atoms around the guest (x y z from it, Å)": "C -0.15 1.83 0.00; Mo -0.19 -1.63 -1.48; Mo -0.19 -1.63 1.48; Mo 1.36 1.05 1.47; Mo 1.36 1.05 -1.47; Mo -1.66 1.00 -1.45; Mo -1.66 1.00 1.45; C 1.25 -2.35 0.00; C 2.72 0.19 0.00; C -0.17 0.14 -2.80; C -0.17 0.14 2.80; C -1.62 -2.37 0.00; C 1.25 2.69 0.00; C -3.06 0.17 0.00; C -1.56 2.66 0.00; Mo 2.73 -1.51 -1.41; Mo 2.73 -1.51 1.41"}, "path": {"about": "Energies here are r²SCAN's with the quicker settings, over form A, which is the lowest with the final ones. These hops can be repeated without end, and each round advances the guest by 2.91 Å along [1 0 0] on average.", "forms": {"A": {"energy, eV": 0.0, "form": "The guest lies off the sites, 1.68 Å from the nearest."}}, "hops": [{"from": "A", "to": "A", "in which": "the guest moves 2.91 Å", "top, eV": 3.88}]}, "run_times": ["r²SCAN relaxation of the perfect supercell, in our DFT code (128 atoms): 54 s on 16 vCPUs (AMD EPYC).", "r²SCAN single points at the full cutoff, on the fine mesh with a search for lower electronic states, and on the coarse mesh, in our DFT code (128 atoms): 450 s on 16 vCPUs (AMD EPYC).", "single points in PBEsol, RPBE, optB86b-vdW, in our DFT code (128 atoms): 96 s on 8 vCPUs (AMD EPYC).", "relaxations of a reference crystal or molecule in each functional, in our DFT code, 8 runs (1 to 8 atoms): 5 to 16 s each on 8 vCPUs (AMD EPYC, Intel Xeon).", "a search for forms and paths with the learned potential PET-OMat-S 1.0, which only proposes structures (129 atoms): 4,320 s on 8 vCPUs (AMD EPYC).", "a stretch of the search for the lowest path, which is many r²SCAN relaxations and elastic bands, in our DFT code, 2 runs (129 atoms): 66 to 154 s each on one H100.", "a search for forms and paths with the learned potential PET-MAD-S 1.6, which only proposes structures (129 atoms): 1,049 s on 8 vCPUs (Intel Xeon).", "r²SCAN single points at the full cutoff, on the fine mesh with a search for lower electronic states, and on the coarse mesh, in our DFT code, 3 runs (129 atoms): 31 to 47 s each on one H100.", "single points in PBEsol, RPBE, optB86b-vdW, in our DFT code (129 atoms): 44 s on one H100."]}